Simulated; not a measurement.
{"property": "cleavage with guests", "host": "Si", "host_structure": "diamond-cubic", "plane": "(1 1 1)", "guest": "S on Si sites", "coverage": "1.95 per nm², which is 1 in 4 of the plane's own cells", "series": ["The cleavage of diamond-cubic Si on (1 1 1), with guests on Si sites, 1 in 4 cells", "The cleavage of diamond-cubic Si on (1 1 1), with S on Si sites"], "definition": "The guests lie in an ordered sheet at the cut. The work of separation is the energy to part the crystal at a cut, per unit area, and so is the sum of the two new faces' energies. The rigid one moves the two sides apart with no atom relaxed, and the traction is its slope with the opening. The relaxed work's change for each guest is the guest's energy on the new face less that in the crystal, which is the segregation energy in Rice and Wang's theory of embrittlement. A negative one weakens the crystal. The number of guests is fixed, as in a fast fracture, and every cell is neutral. The relaxed work takes them from their lowest form in the crystal to their lowest on a face, and the rigid one parts the crystal as it has relaxed around them. The rigid values are those of one cut. The cut one layer further along, or one that leaves the guests on the other half, can be weaker. Other defects of the same atoms in the crystal, such as an interstitial guest beside a vacancy, weren't searched, and may be lower. The z axis is the plane's normal, so a slab's upper face is (1 1 1).", "method": "r²SCAN in VASP 6.6.1 (a patched build), on 48 sites that are 18.8 Å thick, in a cell of 7.69 × 7.69 Å at 60°, with about 12.5 Å of vacuum once they're apart. The learned potential PET-MAD ranked the plane's cuts, of which r²SCAN's lowest was taken, and searched the clean faces for a reconstruction in this cell. It then relaxed the guest from the faces' outermost Si sites, and from each sort of Si site in the crystal, in 70 relaxations. r²SCAN relaxed the lowest forms, and every value and structure here is DFT's. In the crystal the plane's lattice and the cell's lean were held, and its height relaxed on the coarser mesh, so the traction at no opening isn't quite zero. Moments were tried with the guest in the crystal and on a face. Proposed forms in which a layer peels off, or a whole dense plane of a clean face slides onto other sites, were left out, since in a metastable crystal they begin another phase. The slab's middle, with 16 of its atoms, was held as in the crystal. The rest was relaxed on 9 k-points, and the energy is on 25 k-points, with Gaussian smearing of 0.1 eV and, where its faces differ, a dipole correction. A relaxation had that only if the slab has a gap and its two vacuum levels differ by over 1 eV. The closed cell has the same points in the plane, and its cut was opened by lengthening its third vector, with fewer points along that as it opens. All values are from plane waves to 600 eV and the PAW datasets Si and S_h. Stresses were corrected for the basis's Pulay stress. Moments, parallel on each face, were tried on the atoms that lose bonds, in the rigid cut and in any low slab with a gap under 0.6 eV. A magnetic state is given if it's over 4 meV lower, so where moments are just setting in, a traction can be too high by a few per cent of the peak. PBEsol and r²SCAN+rVV10 repeated the key energies, and the traction at r²SCAN's peak, as single points on its structures, strained to their own lattices, but for r²SCAN+rVV10, which is on r²SCAN's. HSE06 repeated the relaxed work on the unstrained structures and 4 k-points, with r²SCAN's change to the finer mesh added. The other functionals had the starting moments of r²SCAN's magnetic states, and tried no others. Bader's charges are from critic2. Its grid moves them by up to 0.07 e among the perfect crystal's like atoms, whose mean is given. In Si's buckled faces they make the raised atoms positive, though those are usually held to take the electrons, so they aren't a measure of how the dangling bonds are filled. Neighbours are listed out to 2.87 Å, or to 1.22 times the nearest one's distance if that is more, and gaps are those on the k-mesh. There is no spin–orbit coupling, zero-point motion or temperature.", "known_errors": "Values of this sort haven't been checked against measurements. In a few tests, a finer k-mesh, a thicker slab or single points in a second code, our DFT code, moved a guest's change in the relaxed work by about 0.01 eV, or under 1% of its cell's work. A harder search of 9 random cases moved none by over 0.01 eV. Those forms are included, but a face, or a guest on a site, may have a lower one too. The changes in the rigid work and the traction depend far more on the guest's form, and on how it lies to the cut: with N in AlN, two equally low forms give the first as 0.0 and −1.0 eV. ", "doubts": ["Some of these results are doubtful; see the notes after them."], "agreement_on_that_change": "The methods agree on the sign. They span 0.45 eV, or 22% of their mean size.", "change_in_the_relaxed_work_percent": {"r2SCAN": -22.6, "PBEsol": -19.4, "r2SCAN+rVV10": -21.0, "HSE06": -22.6}, "change_in_the_rigid_work_eV_per_guest": {"r2SCAN": -0.5, "PBEsol": -0.73, "r2SCAN+rVV10": -0.51}, "change_in_the_peak_traction_percent": {"r2SCAN": 2.4, "PBEsol": 2.1, "r2SCAN+rVV10": 2.4}, "agreement_on_the_traction's_change": "The methods agree on the sign. They span 0.3 percentage points, or 13% of their mean size.", "relaxed_work_of_separation_J_per_m2": {"with_guests": {"r2SCAN": 2.35, "PBEsol": 2.29, "r2SCAN+rVV10": 2.61, "HSE06": 2.37}, "clean": {"r2SCAN": 3.03, "PBEsol": 2.84, "r2SCAN+rVV10": 3.3, "HSE06": 3.06}}, "peak_traction_GPa": {"with_guests": {"r2SCAN": 22.8, "PBEsol": 21.8, "r2SCAN+rVV10": 23.3}, "clean": {"r2SCAN": 22.2, "PBEsol": 21.4, "r2SCAN+rVV10": 22.7}}, "cut": {"bonds_broken_in_the_cell": "4 Si–Si of 2.36 Å", "outermost_atoms": "4 Si on both faces", "gap_between_its_atomic_planes_ang": 2.36}, "perfect_crystal_r2SCAN": {"space_group": "Fd-3m (227)", "conventional_cell_to_which_the_indices_refer": {"a_ang": 5.44}, "gap_eV": 0.8, "atoms": [{"element": "Si", "neighbours_ang": "4 Si at 2.356", "bader_charge_e": 0.0}]}, "guest_in_the_crystal_r2SCAN": {"distance_from_the_cut's_middle_ang": 1.04, "neighbours_ang": "1 Si at 2.183, 1 Si at 2.207", "bader_charge_e": -1.3, "expansion_along_the_normal_ang": 0.05, "gap_eV": 0.82, "starts_on_the_coarser_mesh": [{"start": "one of the search's", "energy_eV": 0.34, "distance_from_the_cut's_middle_ang": 1.19, "neighbours_ang": "1 Si at 2.322, 3 Si at 2.501"}, {"start": "one of the search's", "ended": "as the one given"}, {"start": "a shake of the best", "energy_eV": 0.0}], "structure": {"cell_ang": [[7.693, 0.0, 0.0], [3.847, 6.663, 0.0], [0.0, 0.0, 18.894]], "atoms_ang": ["Si 2.011 1.046 1.170", "Si 3.899 2.175 2.002", "Si 3.857 2.186 4.351", "Si 5.787 3.308 5.096", "Si 5.751 3.328 7.451", "Si 7.663 4.426 8.259", "Si 7.628 4.436 10.606", "Si 9.527 5.590 11.347", "Si 9.495 5.609 13.690", "Si 11.440 6.648 14.492", "Si 10.891 6.205 16.708", "Si 3.893 4.401 1.258", "Si 5.824 5.509 2.002", "Si 5.793 5.540 4.351", "Si 7.711 6.639 5.150", "Si 7.684 6.654 7.501", "Si 9.603 7.787 8.259", "Si 9.577 7.812 10.606", "Si 11.504 8.891 11.429", "Si 11.495 8.896 13.796", "Si 13.414 10.068 14.492", "Si 13.524 10.764 16.708", "Si 15.517 11.015 17.833", "Si 5.823 1.078 1.204", "Si 7.769 2.164 1.953", "Si 7.726 2.189 4.321", "Si 9.631 3.309 5.133", "Si 9.602 3.324 7.491", "Si 11.525 4.437 8.276", "Si 11.485 4.460 10.642", "Si 13.418 5.559 11.428", "Si 13.404 5.570 13.792", "Si 15.284 6.708 14.650", "Si 15.231 6.739 17.065", "Si 17.229 7.758 17.757", "Si 7.736 4.392 1.204", "Si 9.647 5.521 1.992", "Si 9.632 5.530 4.349", "Si 11.554 6.641 5.133", "Si 11.527 6.658 7.491", "Si 13.449 7.768 8.280", "Si 13.428 7.780 10.640", "Si 15.346 8.899 11.428", "Si 15.330 8.905 13.792", "Si 17.264 10.007 14.571", "Si 17.367 9.947 16.925", "Si 19.194 11.162 17.757", "S 13.456 7.764 17.884"]}}, "guest_on_a_face_r2SCAN": {"face": "upper", "height_over_the_host's_outermost_atom_ang": -0.46, "neighbours_ang": "1 Si at 2.327, 2 Si at 2.408", "bader_charge_e": -1.16, "moment_muB": 0.01, "slab_gap_eV": 0.0, "work_function_eV": {"upper_face": 5.16, "lower_face": 4.83}, "moment_muB_per_cell": 1.97, "starts_on_the_coarser_mesh": [{"start": "one of the search's", "energy_eV": 0.17, "face": "upper", "height_over_the_host's_outermost_atom_ang": -0.41, "neighbours_ang": "2 Si at 2.360, 1 Si at 2.406"}, {"start": "a trial of moments on the proposal", "energy_eV": 0.16, "face": "upper", "height_over_the_host's_outermost_atom_ang": -0.13, "neighbours_ang": "2 Si at 2.364, 1 Si at 2.404", "moment_muB": 0.0}, {"start": "a shake of the best", "ended": "as the one given"}], "structure": {"cell_ang": [[7.693, 0.0, 0.0], [3.847, 6.663, 0.0], [0.0, 0.0, 29.0]], "atoms_ang": ["Si 1.921 0.050 5.846", "Si 3.844 1.160 6.392", "Si 3.844 2.316 9.357", "Si 5.768 3.332 10.243", "Si 5.767 3.331 12.532", "Si 7.691 4.442 13.317", "Si 7.691 4.442 15.672", "Si 9.614 5.552 16.458", "Si 9.608 5.555 18.814", "Si 11.538 6.644 19.596", "Si 11.639 6.747 21.944", "Si 13.478 7.762 23.095", "Si 3.845 3.350 7.145", "Si 5.768 4.738 7.153", "Si 5.767 5.502 9.388", "Si 7.691 6.681 10.087", "Si 7.691 6.663 12.532", "Si 9.614 7.773 13.317", "Si 9.614 7.773 15.672", "Si 11.537 8.883 16.458", "Si 11.543 8.881 18.841", "Si 13.477 10.003 19.597", "Si 13.435 9.861 21.945", "Si 5.768 0.049 5.846", "Si 7.691 1.160 6.393", "Si 7.691 2.316 9.356", "Si 9.614 3.332 10.243", "Si 9.614 3.331 12.532", "Si 11.537 4.442 13.317", "Si 11.537 4.442 15.672", "Si 13.461 5.552 16.458", "Si 13.466 5.560 18.802", "Si 15.383 6.663 19.601", "Si 15.280 6.723 21.959", "Si 17.283 7.738 22.597", "Si 7.691 3.351 7.144", "Si 9.615 4.738 7.153", "Si 9.614 5.502 9.388", "Si 11.538 6.682 10.087", "Si 11.537 6.663 12.532", "Si 13.461 7.773 13.317", "Si 13.461 7.773 15.672", "Si 15.384 8.883 16.458", "Si 15.379 8.875 18.803", "Si 17.293 10.002 19.571", "Si 17.301 9.998 21.929", "Si 19.248 11.144 22.597", "S 15.381 11.107 22.633"]}}, "clean_slab_r2SCAN": {"ionisation_energy_of_the_highest_filled_level_which_may_be_a_surface_state_eV": 4.97, "largest_move_from_the_crystal's_sites_ang": 1.62, "gain_over_the_plane's_own_cell_by_reconstructing_J_per_m2": 0.12}, "rigid_opening_with_guests_r2SCAN": {"columns": ["opening_ang", "energy_J_per_m2", "traction_GPa", "gap_eV", "largest_moment_muB"], "rows": ["0 | 0.0 | 0.09 | 0.82 | –", "0.25 | 0.274 | 18.4 | 0.67 | –", "0.45 | 0.693 | 22.5 | 0.54 | –", "0.54 | 0.897 | 22.8 | 0.48 | –", "0.65 | 1.146 | 22.4 | 0.4 | –", "0.9 | 1.677 | 19.7 | 0.2 | –", "1.4 | 2.463 | 11.5 | 0.0 | 0.2", "2.2 | 2.916 | 2.15 | 0.01 | 0.26", "apart | 3.036 | – | 0.0 | 0.26"]}, "rigid_opening_clean_r2SCAN": {"columns": ["opening_ang", "energy_J_per_m2", "traction_GPa", "gap_eV", "largest_moment_muB"], "rows": ["0 | 0.0 | 0.01 | 0.81 | –", "0.25 | 0.252 | 17.1 | 0.78 | –", "0.45 | 0.648 | 21.6 | 0.74 | –", "0.6 | 0.979 | 22.2 | 0.7 | –", "0.65 | 1.09 | 22.2 | 0.68 | –", "0.9 | 1.627 | 20.5 | 0.51 | –", "1.4 | 2.517 | 13.9 | 0.2 | 0.09", "2.2 | 3.052 | 2.63 | 0.53 | 0.24", "apart | 3.193 | – | 0.68 | 0.26"]}, "notes_on_the_results": {"doubts": ["The clean slab's relaxation reaches its held middle, whose bonds changed by up to 4.2% and whose forces reach 0.6 eV/Å. So a thicker slab may give a lower work."]}, "run_times": ["r²SCAN relaxation of the crystal, in VASP (2 atoms): 70 s on 16 vCPUs (AMD EPYC).", "a search of cuts and their faces on the learned potential PET-MAD (12 atoms): 92 s on 16 vCPUs (AMD EPYC).", "r²SCAN relaxation of a slab, in VASP, 2 runs (12 atoms): 86 to 318 s each on 16 vCPUs (AMD EPYC).", "r²SCAN relaxation of a slab, from a shake, in VASP (12 atoms): 446 s on 16 vCPUs (AMD EPYC).", "a search of faces in a wider cell on the learned potential PET-MAD (48 atoms): 636 s on 16 vCPUs (AMD EPYC).", "r²SCAN relaxation of a slab, in VASP, 4 runs (48 atoms): 457 to 3,070 s each on 32 vCPUs (AMD EPYC, Intel Xeon).", "r²SCAN trial of moments, in VASP, 3 runs (48 atoms): 286 to 855 s each on 32 vCPUs (AMD EPYC, Intel Xeon).", "r²SCAN relaxation of a slab, from a shake, in VASP, 2 runs (48 atoms): 755 to 3,826 s each on 32 vCPUs (AMD EPYC, Intel Xeon).", "a search of a guest's sites on the learned potential PET-MAD (48 atoms): 211 s on 16 vCPUs (AMD EPYC).", "r²SCAN single point of the closed cell, in VASP, 5 runs (48 atoms): 74 to 446 s each on 32 vCPUs (AMD EPYC).", "r²SCAN single point of a slab, in VASP, 6 runs (48 atoms): 183 to 3,662 s each on 32 vCPUs (AMD EPYC, Intel Xeon).", "r²SCAN single point of a partly opened cut, in VASP, 14 runs (48 atoms): 276 to 5,758 s each on 32 vCPUs (AMD EPYC, Intel Xeon).", "PBEsol relaxation of the crystal, in VASP (2 atoms): 32 s on 16 vCPUs (AMD EPYC).", "PBEsol single point of the closed cell, in VASP, 2 runs (48 atoms): 170 to 206 s each on 32 vCPUs (AMD EPYC).", "PBEsol single point of a slab, in VASP, 4 runs (48 atoms): 252 to 896 s each on 32 vCPUs (AMD EPYC).", "PBEsol single point of a partly opened cut, in VASP, 2 runs (48 atoms): 192 to 262 s each on 32 vCPUs (AMD EPYC).", "r²SCAN+rVV10 single point of the closed cell, in VASP, 2 runs (48 atoms): 170 to 379 s each on 32 vCPUs (AMD EPYC).", "r²SCAN+rVV10 single point of a slab, in VASP, 4 runs (48 atoms): 531 to 2,464 s each on 32 vCPUs (AMD EPYC, Intel Xeon).", "r²SCAN+rVV10 single point of a partly opened cut, in VASP, 2 runs (48 atoms): 390 to 519 s each on 32 vCPUs (AMD EPYC).", "HSE06 single point of the closed cell, in VASP, 2 runs (48 atoms): 252 to 697 s each on 32 vCPUs (AMD EPYC).", "HSE06 single point of a slab, in VASP, 2 runs (48 atoms): 743 to 2,359 s each on 32 vCPUs (AMD EPYC).", "r²SCAN relaxation of the crystal with its guest, in VASP, 2 runs (48 atoms): 315 to 442 s each on 32 vCPUs (AMD EPYC).", "r²SCAN relaxation of the crystal with its guest, from a shake, in VASP (48 atoms): 622 s on 32 vCPUs (AMD EPYC)."]}